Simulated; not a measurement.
{"formula": "TiSe2", "space_group": "P-3m1", "property": "Bader charges", "method": {"name": "r²SCAN+rVV10, with Bader's analysis of the density", "program": "our DFT code", "known_error": "In our tests on over 100 crystals, our DFT code's and VASP's mean charges of an element differed by 0.01 e in the median, and by about 0.3 e at most, in perchlorates, where our DFT code's match a calculation with all the electrons."}, "notes": ["A Bader charge is not an oxidation state: in a salt it's usually smaller, and in an alloy it also counts how the atoms share the space.", "Our own script averages the atoms' charges, and gives any maximum of the density on a bond between two like atoms of a non-metal or metalloid to those atoms.", "Electrons between the atoms, as in an electride, count as an atom's unless the density has a maximum there."], "caution": "The crystal's structure or ground state is in some doubt; see the notes after the results.", "values": {"mean_charges_e": {"Ti": 1.71, "Se": -0.85}, "mean_basin_volumes_Å3": {"Ti": 9.5, "Se": 28.3}}, "structure": {"cell": {"a": 3.543, "c": 6.083}, "sites": [["Ti", "1a", 0, 0, 0], ["Se", "2d", "1/3", "2/3", 0.2501]], "relaxed_in": "r²SCAN+rVV10", "starting_structure": "a guess, made by putting other elements into another crystal's structure, and relaxing or resizing it with learned potentials"}, "ground_state": {"method": "r²SCAN+rVV10", "program": "our DFT code", "energy_above_hull_meV_per_atom": 0, "magnetic_order": "none"}, "notes_on_the_results": {"notes": ["The remaining notes are on the crystal's structure and ground state.", "The crystal's relaxation began in space group P-3m1 with 9 atoms in the primitive cell, and ended within 0.03 Å of a smaller cell in that group.", "Only estimates put some other structures of this formula higher, so one may still be lower. They rest on stored DFT results in our DFT code's r²SCAN, shifted by a fit to the scale of our DFT code's r²SCAN+rVV10. Only the shift depends on structures that a learned potential relaxed."]}, "run_times": {"this_property": ["Our DFT code, r²SCAN+rVV10 single point with Bader charges (3 atoms, 3,600 k-points): 22 s on 4 vCPUs (AMD EPYC)."]}}